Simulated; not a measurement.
{"series": "The (001) films of NiSi (MnP type) with both faces ending in Si that, as cut, lies 0.59 Å above the next layer, of Ni, with Cl on the upper face", "what_changes": "the thickness", "about": "These values are gathered from the members' own records, and the series may have further members that aren't given here. A pair of members is compared in the methods that have both. The methods disagree on it if two put it in opposite orders, each by more than any stated margin, and it's otherwise too close to tell if one is within that margin. Signs are counted likewise. A percentage is null where the mean size is within the margin. Agreement between methods doesn't show that they're right.", "quantities": [{"quantity": "the ballistic conductance per area along [010], in 1/(fΩ m²)", "methods_and_checks": ["Plane-wave DFT in VASP, for perfect, free-standing cuts through the crystal, relaxed in r²SCAN, and scaled to each other method's lattice. The cover has one atom in each repeat of the bare film, or 5.9 per nm². It's perfectly ordered, so it changes the bands but scatters nothing. Its atoms lie 3.3 Å apart, in rows that are 5.1 Å apart and run at 0° to [010] and 90° to [100]. Sizes are nominal. The ballistic conductance counts the open channels at 300 K, and isn't a resistivity. It hasn't been checked against measurements."], "members": [{"member": "0.84 nm, of Ni6ClSi6", "note": "Of the bare film. It has moments in r²SCAN, unlike the bulk in these runs. r²SCAN tends to overestimate a metal's moments, so they may be too large or spurious. Of the bare film. Only r²SCAN's values are of a state with spin, as the other methods' final runs have none, which is part of their spread. Of the bare film. Of the bare film. In r²SCAN two starts ended in different states of the spins. ", "r²SCAN": 0.541, "PBEsol": 0.577, "RPBE": 0.563}, {"member": "1.11 nm, of Ni8ClSi8", "r²SCAN": 0.578, "PBEsol": 0.593, "RPBE": 0.574}], "agreement": {"margin": 0.02, "all methods": {"on_each_member's_sign": {"agree": 2, "disagree": 0}, "on_each_pair's_order": {"agree": 0, "disagree": 0, "too_close_to_tell": 1}}, "PBEsol against r²SCAN": {"on_each_member's_sign": {"agree": 2, "disagree": 0}, "on_each_pair's_order": {"agree": 0, "disagree": 0, "too_close_to_tell": 1}, "mean_difference": 0.0255, "mean_absolute_difference_as_percent_of_the_mean_size": 4.6, "mean_absolute_difference_in_changes_between_members_as_percent_of_their_mean_size": 56.8}, "RPBE against r²SCAN": {"on_each_member's_sign": {"agree": 2, "disagree": 0}, "on_each_pair's_order": {"agree": 0, "disagree": 0, "too_close_to_tell": 1}, "mean_difference": 0.009, "mean_absolute_difference_as_percent_of_the_mean_size": 2.3, "mean_absolute_difference_in_changes_between_members_as_percent_of_their_mean_size": 70.3}}}, {"quantity": "the ballistic conductance per area along [100], in 1/(fΩ m²)", "methods_and_checks": ["Plane-wave DFT in VASP, for perfect, free-standing cuts through the crystal, relaxed in r²SCAN, and scaled to each other method's lattice. The cover has one atom in each repeat of the bare film, or 5.9 per nm². It's perfectly ordered, so it changes the bands but scatters nothing. Its atoms lie 3.3 Å apart, in rows that are 5.1 Å apart and run at 0° to [010] and 90° to [100]. Sizes are nominal. The ballistic conductance counts the open channels at 300 K, and isn't a resistivity. It hasn't been checked against measurements."], "members": [{"member": "0.84 nm, of Ni6ClSi6", "note": "Of the bare film. It has moments in r²SCAN, unlike the bulk in these runs. r²SCAN tends to overestimate a metal's moments, so they may be too large or spurious. Of the bare film. Only r²SCAN's values are of a state with spin, as the other methods' final runs have none, which is part of their spread. Of the bare film. Of the bare film. In r²SCAN two starts ended in different states of the spins. ", "r²SCAN": 0.416, "PBEsol": 0.417, "RPBE": 0.404}, {"member": "1.11 nm, of Ni8ClSi8", "r²SCAN": 0.454, "PBEsol": 0.458, "RPBE": 0.433}], "agreement": {"margin": 0.02, "all methods": {"on_each_member's_sign": {"agree": 2, "disagree": 0}, "on_each_pair's_order": {"agree": 1, "disagree": 0}}, "PBEsol against r²SCAN": {"on_each_member's_sign": {"agree": 2, "disagree": 0}, "on_each_pair's_order": {"agree": 1, "disagree": 0}, "mean_difference": 0.0025, "mean_absolute_difference_as_percent_of_the_mean_size": 0.6, "mean_absolute_difference_in_changes_between_members_as_percent_of_their_mean_size": 7.9}, "RPBE against r²SCAN": {"on_each_member's_sign": {"agree": 2, "disagree": 0}, "on_each_pair's_order": {"agree": 1, "disagree": 0}, "mean_difference": -0.0165, "mean_absolute_difference_as_percent_of_the_mean_size": 3.8, "mean_absolute_difference_in_changes_between_members_as_percent_of_their_mean_size": 23.7}}}, {"quantity": "the adsorption energy over half a molecule, in eV", "methods_and_checks": ["Plane-wave DFT in VASP, for perfect, free-standing cuts through the crystal, relaxed in r²SCAN, and scaled to each other method's lattice. The cover has one atom in each repeat of the bare film, or 5.9 per nm². It's perfectly ordered, so it changes the bands but scatters nothing. Its atoms lie 3.3 Å apart, in rows that are 5.1 Å apart and run at 0° to [010] and 90° to [100]. Sizes are nominal. The ballistic conductance counts the open channels at 300 K, and isn't a resistivity. It hasn't been checked against measurements."], "members": [{"member": "0.84 nm, of Ni6ClSi6", "note": "Of the bare film. It has moments in r²SCAN, unlike the bulk in these runs. r²SCAN tends to overestimate a metal's moments, so they may be too large or spurious. Of the bare film. Only r²SCAN's values are of a state with spin, as the other methods' final runs have none, which is part of their spread. Of the bare film. Of the bare film. In r²SCAN two starts ended in different states of the spins. ", "r²SCAN": -2.44, "PBEsol": -2.27, "RPBE": -2.07}, {"member": "1.11 nm, of Ni8ClSi8", "r²SCAN": -2.44, "PBEsol": -2.26, "RPBE": -2.06}], "agreement": {"margin": 0.03, "all methods": {"on_each_member's_sign": {"agree": 2, "disagree": 0}, "on_each_pair's_order": {"agree": 0, "disagree": 0, "too_close_to_tell": 1}}, "PBEsol against r²SCAN": {"on_each_member's_sign": {"agree": 2, "disagree": 0}, "on_each_pair's_order": {"agree": 0, "disagree": 0, "too_close_to_tell": 1}, "mean_difference": 0.175, "mean_absolute_difference_as_percent_of_the_mean_size": 7.2, "mean_absolute_difference_in_changes_between_members_as_percent_of_their_mean_size": null}, "RPBE against r²SCAN": {"on_each_member's_sign": {"agree": 2, "disagree": 0}, "on_each_pair's_order": {"agree": 0, "disagree": 0, "too_close_to_tell": 1}, "mean_difference": 0.375, "mean_absolute_difference_as_percent_of_the_mean_size": 15.4, "mean_absolute_difference_in_changes_between_members_as_percent_of_their_mean_size": null}}}]}